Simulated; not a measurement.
{"title": "Ordered monolayers of R–COOH (R = undecyl) on bare Ta(110)", "method": "Plane-wave PAW DFT in VASP 6.6.1, at 0 K with no vibrations. rev-vdW-DF2 relaxed the structures, and r²SCAN+rVV10, optB88-vdW and BEEF-vdW are single points on those. The three vdW-DFs use VASP's recommended PAW datasets at 500 eV, and r²SCAN+rVV10 harder ones at 600 eV. The single points have real-space projectors, a dipole correction and on a metal a finer mesh of k-points than the relaxations. Smearing is Gaussian, of 0.15 eV on a metal and otherwise 0.03, and energies are extrapolated to none. At each density, rigid molecules with extended chains were packed from random starts, the learned potential PET-MAD-S with D3 relaxed and varied the best of those, and DFT relaxed the lowest few. The free molecule is the lowest of up to four conformers, with its chain extended. A second search on the potential began from the lowest arrangements of the heads and their protons that it had found with ethyl tails.", "known_errors": "This kind of calculation missed our marks against measured monolayers, each of which was compared at its measured density, or else at the one with the lowest energy per molecule. For 33 layers the change of work function was off by 0.5 to 0.6 eV (69 to 87%, by the functional), mostly too negative, which is about as poor as guessing one value. Only 8 of those were measured from a clean face, and there rev-vdW-DF2 was off by 0.4 eV (56%). The tilts of 22 were off by 23° (109%), mostly too large. The thicknesses of 13 were off by 18%, and the densities of 18 by 19%, both mostly too small. The energies are unchecked. A second, harder search of 55 random layers found a packing over 0.1 eV lower for 3 of them, by up to 0.3 eV (16%). It moved their changes of work function, which depend strongly on the packing, by about 0.14 eV (12%) on average, and by up to 1.6 eV. Finer k-points moved 16 layers' energies by at most 0.02 eV (0.3% on average). The layer is a perfect crystal with at most three molecules in its cell, on a flat face. So small a cell can space the heads unevenly, which overstates a layer's crowding. A real layer has disordered chains, domains and pinholes, and may rebuild the face, as thiolates do on Cu, Ag and Au by binding adatoms. The search started from the stated form of the head, with acidic protons free to move, so another form may be lower. No barrier to forming the layer, or to its falling apart, was calculated. The energies leave out the entropy that a gas loses on binding, and any solvent, so they don't by themselves say which density forms. ", "face": {"name": "bare Ta(110)", "made": "The slab was cut from the bulk crystal, with 4 atomic layers. The lowest 2 are held at the bulk's places. It keeps the lattice constants of r²SCAN+rVV10, and was relaxed again in each layer's own cell."}, "molecule": {"formula": "C₁₂H₂₄O₂", "smiles": "OC(=O)CCCCCCCCCCC", "R": "undecyl"}, "equation": "R–COOH → RCOO* + ½ H₂", "notation": "* marks what is on the face, and a negative energy is downhill from the clean face and the gas. A tilt is from the face's normal, and the thickness runs from the clean face's highest atom to each molecule's highest, both other than H, and is averaged over the cell's molecules. The change of work function is that of the vacuum level over the face, against that under the slab.", "layers": [{"molecules_per_nm²": 5.21, "area_per_molecule_Å²": 19.2, "molecules_in_the_cell": 2, "k_points": "5×9", "energy_of_the_equation_per_molecule_eV": {"rev-vdW-DF2": -3.99, "r²SCAN+rVV10": -4.35, "optB88-vdW": -4.38, "BEEF-vdW": -3.22}, "energy_per_area_in_rev-vdW-DF2_eV_per_nm²": -20.8, "change_of_work_function_eV": {"rev-vdW-DF2": -1.29, "r²SCAN+rVV10": -1.43, "optB88-vdW": -1.21, "BEEF-vdW": -1.17}, "work_function_of_the_clean_slab_eV": {"rev-vdW-DF2": 5.02, "r²SCAN+rVV10": 5.0, "optB88-vdW": 4.99, "BEEF-vdW": 5.01}, "tilt_of_each_tail_degrees": [27, 26], "thickness_Å": 14.7, "gauche_bonds_within_the_cell's_tails": 0, "each_molecule's_bonds_to_the_face_Å": ["O–Ta 2.11, O–Ta 2.17, O–Ta 2.22, O–Ta 2.24, C–Ta 2.32, C–Ta 2.49, C–Ta 2.97", "O–Ta 2.12, O–Ta 2.17, O–Ta 2.19, O–Ta 2.19, O–Ta 2.24, C–Ta 2.35, C–Ta 2.41, C–Ta 2.67, O–Ta 2.84"], "packings_relaxed_with_the_potential": 236, "DFT's_other_packings_above_it_eV_per_molecule": [0.05, 0.07, 0.34, 0.34, 0.34], "notes_on_the_results": {"doubts": ["A carboxylate has bent over, and binds through its carbon too, with two single C–O bonds. Its dipole is unlike the upright form's."]}}, {"molecules_per_nm²": 4.35, "area_per_molecule_Å²": 23.0, "molecules_in_the_cell": 1, "k_points": "8×10", "energy_of_the_equation_per_molecule_eV": {"rev-vdW-DF2": -4.15, "r²SCAN+rVV10": -4.54, "optB88-vdW": -4.52, "BEEF-vdW": -3.52}, "energy_per_area_in_rev-vdW-DF2_eV_per_nm²": -18.0, "change_of_work_function_eV": {"rev-vdW-DF2": -1.53, "r²SCAN+rVV10": -1.71, "optB88-vdW": -1.46, "BEEF-vdW": -1.43}, "work_function_of_the_clean_slab_eV": {"rev-vdW-DF2": 4.98, "r²SCAN+rVV10": 5.01, "optB88-vdW": 4.99, "BEEF-vdW": 5.01}, "tilt_of_each_tail_degrees": [38], "thickness_Å": 13.3, "gauche_bonds_within_the_cell's_tails": 0, "each_molecule's_bonds_to_the_face_Å": ["O–Ta 2.13, O–Ta 2.15, O–Ta 2.21, O–Ta 2.23, O–Ta 2.35, C–Ta 2.38, C–Ta 2.40, C–Ta 2.73, O–Ta 2.85"], "packings_relaxed_with_the_potential": 223, "DFT's_other_packings_above_it_eV_per_molecule": [0.0, 0.1, 0.37], "notes_on_the_results": {"doubts": ["A carboxylate has bent over, and binds through its carbon too, with two single C–O bonds. Its dipole is unlike the upright form's."]}}, {"molecules_per_nm²": 3.72, "area_per_molecule_Å²": 26.8, "molecules_in_the_cell": 2, "k_points": "4×8", "energy_of_the_equation_per_molecule_eV": {"rev-vdW-DF2": -4.35, "r²SCAN+rVV10": -4.74, "optB88-vdW": -4.72, "BEEF-vdW": -3.63}, "energy_per_area_in_rev-vdW-DF2_eV_per_nm²": -16.2, "change_of_work_function_eV": {"rev-vdW-DF2": -1.27, "r²SCAN+rVV10": -1.45, "optB88-vdW": -1.22, "BEEF-vdW": -1.18}, "work_function_of_the_clean_slab_eV": {"rev-vdW-DF2": 5.06, "r²SCAN+rVV10": 5.01, "optB88-vdW": 4.99, "BEEF-vdW": 5.01}, "tilt_of_each_tail_degrees": [51, 49], "thickness_Å": 11.4, "gauche_bonds_within_the_cell's_tails": 0, "each_molecule's_bonds_to_the_face_Å": ["O–Ta 2.11, O–Ta 2.18, O–Ta 2.23, O–Ta 2.25, O–Ta 2.29, C–Ta 2.31, C–Ta 2.40, C–Ta 2.72", "O–Ta 2.09, O–Ta 2.16, O–Ta 2.16, O–Ta 2.19, C–Ta 2.33, C–Ta 2.52, O–Ta 2.88, C–Ta 2.93"], "packings_relaxed_with_the_potential": 238, "notes_on_the_results": {"doubts": ["A carboxylate has bent over, and binds through its carbon too, with two single C–O bonds. Its dipole is unlike the upright form's."]}}], "between_the_densities": {"molecules_per_nm²_with_the_lowest_energy_per_molecule": {"rev-vdW-DF2": 3.72, "r²SCAN+rVV10": 3.72, "optB88-vdW": 3.72, "BEEF-vdW": 3.72}, "one_density_is_within_0.05_eV_of_the_lowest_in_every_method": true, "energy_of_each_added_molecule_eV": {"from 3.72 to 4.35 per nm²": {"rev-vdW-DF2": -3.0, "r²SCAN+rVV10": -3.3, "optB88-vdW": -3.3, "BEEF-vdW": -2.8}, "from 4.35 to 5.21 per nm²": {"rev-vdW-DF2": -3.2, "r²SCAN+rVV10": -3.4, "optB88-vdW": -3.7, "BEEF-vdW": -1.7}}, "note": "An added molecule's energy is a small difference between two layers, which magnifies their errors several times."}, "structure_of_one_layer": {"molecules_per_nm²": 4.35, "cell_Å": [[4.754, 2.689, 0.0], [-3.803, 2.689, 0.0], [0.0, 0.0, 42.0]], "atoms_Å": ["Ta 0.95 1.34 1.00 held", "Ta 1.90 2.69 3.33 held", "Ta -1.88 1.34 5.67", "Ta -0.92 2.77 8.01", "Ta 0.00 4.03 1.00 held", "Ta 0.00 0.00 3.33 held", "Ta 0.97 1.35 5.61", "Ta 1.90 2.66 7.95", "Ta -1.90 1.34 1.00 held", "Ta -0.95 2.69 3.33 held", "Ta 0.01 4.03 5.67", "Ta 0.07 0.06 7.89", "O -0.44 5.74 9.45", "C -0.66 4.36 9.75", "O 0.57 3.68 9.39", "C -1.05 4.21 11.20", "C -1.47 2.83 11.68", "C -1.97 2.89 13.12", "C -2.42 1.54 13.70", "C -2.95 1.66 15.13", "C -3.39 0.34 15.74", "C -3.92 0.47 17.17", "C -4.37 -0.86 17.78", "C -4.88 -0.75 19.21", "C -5.35 -2.09 19.79", "C -5.88 -1.98 21.21", "H -1.89 4.92 11.35", "H -0.21 4.59 11.82", "H -0.62 2.11 11.59", "H -2.27 2.43 11.02", "H -1.18 3.32 13.77", "H -2.82 3.60 13.17", "H -3.20 1.10 13.06", "H -1.57 0.83 13.68", "H -3.79 2.38 15.15", "H -2.16 2.12 15.77", "H -4.17 -0.12 15.10", "H -2.54 -0.38 15.73", "H -3.14 0.93 17.81", "H -4.77 1.18 17.18", "H -3.52 -1.58 17.75", "H -5.15 -1.31 17.14", "H -5.72 -0.02 19.24", "H -4.09 -0.32 19.86", "H -4.51 -2.80 19.75", "H -6.13 -2.51 19.13", "H -6.75 -1.30 21.27", "H -6.19 -2.96 21.60", "H -5.11 -1.58 21.89"]}, "run_times": ["rev-vdW-DF2 relaxation of a molecule in VASP, with the learned potential PET-MAD-S choosing the steps, 2 runs (38 atoms): 547 to 549 s each on 32 vCPUs (AMD EPYC).", "single points of a molecule in VASP, in rev-vdW-DF2, optB88-vdW, BEEF-vdW (38 atoms): 533 s on 32 vCPUs (AMD EPYC).", "single points of a molecule in VASP, in r²SCAN+rVV10 (38 atoms): 637 s on 32 vCPUs (AMD EPYC).", "rev-vdW-DF2 relaxation of a molecule in VASP, with the learned potential PET-MAD-S choosing the steps (2 atoms): 160 s on 8 vCPUs (AMD EPYC).", "single points of a molecule in VASP, in rev-vdW-DF2, optB88-vdW, BEEF-vdW (2 atoms): 206 s on 8 vCPUs (AMD EPYC).", "single points of a molecule in VASP, in r²SCAN+rVV10 (2 atoms): 183 s on 8 vCPUs (AMD EPYC).", "search over packings with the learned potential PET-MAD-S and D3, 12 runs (40 to 102 atoms): 193 to 840 s each on 32 vCPUs (AMD EPYC, Intel Xeon).", "rev-vdW-DF2 relaxation in VASP, with the learned potential PET-MAD-S choosing the steps, 10 runs (94 to 102 atoms): 2,266 to 6,378 s each on 32 vCPUs (AMD EPYC).", "rev-vdW-DF2 relaxation in VASP, with the learned potential PET-MAD-S choosing the steps, 11 runs (12 to 49 atoms): 560 to 2,164 s each on 16 vCPUs (AMD EPYC).", "single points in VASP, in rev-vdW-DF2, optB88-vdW, BEEF-vdW, 2 runs (94 to 102 atoms): 3,057 to 4,902 s each on 32 vCPUs (AMD EPYC, Intel Xeon).", "single points in VASP, in r²SCAN+rVV10, 6 runs (12 to 102 atoms): 2,190 to 6,935 s each on 32 vCPUs (AMD EPYC).", "single points in VASP, in rev-vdW-DF2, with spin, 2 runs (94 to 102 atoms): 1,136 to 1,358 s each on 32 vCPUs (AMD EPYC).", "single points in VASP, in rev-vdW-DF2, optB88-vdW, BEEF-vdW, 4 runs (12 to 49 atoms): 1,809 to 4,039 s each on 16 vCPUs (AMD EPYC).", "search over packings with the learned potential PET-MAD-S and D3, 6 runs (22 to 49 atoms): 88 to 528 s each on 16 vCPUs (AMD EPYC, Intel Xeon).", "single points in VASP, in rev-vdW-DF2, with spin (49 atoms): 904 s on 16 vCPUs (AMD EPYC)."]}